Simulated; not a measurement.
{"series": "Adsorption of water and the alcohols, ROH, on bare β-Ga₂O₃(010)", "what_changes": "the group R", "about": "These values are gathered from the members' own records, and the series may have further members that aren't given here. A pair of members is compared in the methods that have both. The methods disagree on it if two put it in opposite orders, each by more than any stated margin, and it's otherwise too close to tell if one is within that margin. Signs are counted likewise. A percentage is null where the mean size is within the margin. Agreement between methods doesn't show that they're right.", "quantities": [{"quantity": "adsorption energy, in eV", "methods_and_checks": ["Plane-wave PAW DFT, with one adsorbate in a periodic slab's cell. A learned potential proposed the poses, r²SCAN+rVV10 relaxed the best, and the other functionals took its lowest structure, which they relaxed again on metals and left as it was elsewhere, so another form may be lower in them. Each value is for the lowest structure found in which the adsorbate stays whole, counted from the clean slab and the free adsorbate, and is negative for binding. A member that reacted in every start, or in effect in its lowest structure, is missing. Reactions weren't searched for and no barrier was calculated, so a member with no remark on a lower product may be only metastable too. Members can also differ in their cell, as each one's coverage shows, and unlike surfaces in their slab's thickness and in how fully they're ended."], "members": [{"member": "H2O", "note": "0.7 per nm²; O bonded to the surface's Ga at 1.94 Å, hydrogen-bonded; counted from a metastable form of the clean slab", "r²SCAN+rVV10": -1.75, "rev-vdW-DF2": -1.53, "RPBE-D3": -1.33, "HSE06-D3": -1.65, "ωB97M-V": -1.65}, {"member": "MeOH", "note": "0.7 per nm²; O bonded to the surface's Ga at 1.95 Å, hydrogen-bonded; counted from a metastable form of the clean slab", "r²SCAN+rVV10": -1.91, "rev-vdW-DF2": -1.7, "RPBE-D3": -1.5, "HSE06-D3": -1.82, "ωB97M-V": -1.85}, {"member": "EtOH", "note": "0.7 per nm²; O bonded to the surface's Ga at 1.94 Å, hydrogen-bonded; counted from a metastable form of the clean slab", "r²SCAN+rVV10": -2.02, "rev-vdW-DF2": -1.76, "RPBE-D3": -1.59, "HSE06-D3": -1.92, "ωB97M-V": -1.96}, {"member": "iPrOH", "note": "0.7 per nm²; O bonded to the surface's Ga at 1.94 Å, hydrogen-bonded; counted from a metastable form of the clean slab", "r²SCAN+rVV10": -2.12, "rev-vdW-DF2": -1.85, "RPBE-D3": -1.67, "HSE06-D3": -2.03, "ωB97M-V": -2.07}], "agreement": {"margin": 0.05, "all methods": {"on_each_member's_sign": {"agree": 4, "disagree": 0}, "on_each_pair's_order": {"agree": 6, "disagree": 0}}, "rev-vdW-DF2 against r²SCAN+rVV10": {"on_each_member's_sign": {"agree": 4, "disagree": 0}, "on_each_pair's_order": {"agree": 6, "disagree": 0}, "mean_difference": 0.24, "mean_absolute_difference_as_percent_of_the_mean_size": 12.3, "mean_absolute_difference_in_changes_between_members_as_percent_of_their_mean_size": 18.0}, "RPBE-D3 against r²SCAN+rVV10": {"on_each_member's_sign": {"agree": 4, "disagree": 0}, "on_each_pair's_order": {"agree": 6, "disagree": 0}, "mean_difference": 0.427, "mean_absolute_difference_as_percent_of_the_mean_size": 21.9, "mean_absolute_difference_in_changes_between_members_as_percent_of_their_mean_size": 10.7}, "HSE06-D3 against r²SCAN+rVV10": {"on_each_member's_sign": {"agree": 4, "disagree": 0}, "on_each_pair's_order": {"agree": 6, "disagree": 0}, "mean_difference": 0.095, "mean_absolute_difference_as_percent_of_the_mean_size": 4.9, "mean_absolute_difference_in_changes_between_members_as_percent_of_their_mean_size": 3.3}, "ωB97M-V against r²SCAN+rVV10": {"on_each_member's_sign": {"agree": 4, "disagree": 0}, "on_each_pair's_order": {"agree": 6, "disagree": 0}, "mean_difference": 0.0675, "mean_absolute_difference_as_percent_of_the_mean_size": 3.5, "mean_absolute_difference_in_changes_between_members_as_percent_of_their_mean_size": 12.3}}}]}